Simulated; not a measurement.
{"property": "local vibrational modes of a defect", "host": "bixbyite Y₂O₃", "formula": "Y2O3", "defect": "Ge on a site of Y paired with Si on a site of Y", "symbol": "Ge_Y–Si_Y", "charge": "+2", "space_group_of_the_host": "Ia-3", "series": ["Local modes of Si on a site of Y paired with another defect, in bixbyite Y₂O₃", "Local modes of Ge_Y–Si_Y in bixbyite Y₂O₃, by charge", "Local modes of Ge_Y–Si_Y(+2) across hosts"], "method": "Every value is calculated by DFT, and not measured, in the plane-wave PAW program VASP 6.6.1, and is in the meta-GGA r²SCAN unless it's under another method's name. The cell has 80 sites, on the lattice of r²SCAN in our DFT code, with one mean-value k-point, a cutoff of 500 eV and the PAW files Ge_d, O_GW_new, Si and Y_sv. Its charge has a uniform background, and its forces no correction for that. Each run began with a rough one in PBEsol, from neutral atoms, whose mismatch in charge can set off a BRMIX warning there. The form and spin that it starts from were the lowest at this charge in HSE06, in a search of many sites, shapes and spins in our DFT code, on an earlier build, in which this charge is stable for some Fermi levels. That leaves out states whose carrier spreads into the host's bands. Such a search misses a lower form in about 4% of cases. r²SCAN relaxed that start, and moved the light atom (Si#1) by ±0.02 Å along three axes. The other force constants began as the perfect supercell's in r²SCAN, with guessed springs for new bonds. Those that a local mode needs were then calculated, by further moves along it, until at least 95% of it lay along calculated moves. That analysis is by our own code. To compare methods, the screened hybrid HSE06 and the GGAs PBEsol and RPBE were each set to relax the defect in that cell, and to move it there along the highest of those modes, up to three (only the highest of a degenerate set), allowing for a small change in their shape. All keep that one lattice. Each method's own would change its values. There is no dispersion term, spin–orbit coupling, temperature or zero-point expansion of the lattice.", "lab_check": "For modes of heavier atoms, r²SCAN passed a check against 45 measured lines in semiconductors, with none in an oxide. It found no mode for one. Its harmonic values of the rest were 2.0% off on average and 9% at worst, and its changes between defects in one host were 8% off, with the right sign in 269 of the 270 that were over 3%. HSE06 was about 2% off, and PBEsol and RPBE 3 to 4% too low. Over both H and heavier atoms, 45 isotope shifts were 4.6% off. Most of the measured lines were read in abstracts, reviews and tables, and no mode in a gap of the host's bands was among them.", "known_error": "In 95 defects in oxides, nitrides and other crystals with wide gaps, a cell of about twice this size changed local modes by 0.5% on average and 2.6% at most, but for one that relaxed otherwise. A 2×2×2 k-mesh changed those of about 120 defects by 0.2% on average and 3% at most. Harder PAW files at 950 eV changed 115 defects' modes by 0.5% on average and 7% at most. Moving every atom changed three defects' by at most 0.2%. A mode near a band's edge can count as local in one cell and not in another, and one can be missed if it's weakly localised, above all in a gap, or if it lies mostly on a displaced neighbour. Under 1,000 cm⁻¹ HSE06's values, which come from its forces, are now and then rough. ", "definitions": "A local mode here lies outside the perfect crystal's phonon bands (over 1% above their top, or in a gap and 2.5% clear of them), and has at least 30% of its kinetic energy on the light atoms and their neighbours. The defect's other atoms may have modes of their own, which are given apart, and only where they were calculated and lie over 2% above the bands. The point group is that of the atoms within about 3 Å of the defect, to 0.05 Å. Modes that it makes degenerate are given as one, at their mean, since the cell's shape and its k-points can split them, and can lower the point group too. Wavenumbers are harmonic unless they're called anharmonic, and are for each element's commonest isotope. Whether a mode shows in infrared absorption or Raman scattering isn't calculated. A light atom's force constants and own wavenumbers are with every other atom held, along its three principal axes, and aren't lines of a spectrum. Its quartiles are those of the wavenumbers among which its kinetic energy along that axis is shared once all atoms move. Inside the host's bands these are rough, since they rest mostly on the perfect crystal's force constants, and are no sharp lines. A small v is a vacancy.", "structure_in_r²SCAN": {"shape": "One Si lies 0.40 Å from a 6-fold site of Y, with 4 O at 1.66 to 1.69 Å. One Ge lies 0.35 Å from a 6-fold site of Y, with 4 O at 1.78 to 1.82 Å. Those two atoms are 3.83 Å apart.", "point_group": "C1", "atoms_Å": {"Si#1": "0.000 0.000 0.000", "O#2": "1.168 -0.825 0.851", "O#3": "-0.885 0.948 1.080", "O#4": "-0.879 -1.034 -1.009", "O#5": "0.963 0.959 -1.007", "O#6": "-1.391 -1.983 1.738"}, "largest_force_left_eV/Å": 0.009}, "electrons_in_r²SCAN": {"net_spin_μB": 0, "least_gap_within_one_spin_at_the_k_point_eV": 4.19, "energies_of_other_net_spins_above_it_unrelaxed_eV": {"2 μB": 4.27}}, "top_of_the_host's_phonon_bands_in_r²SCAN": "619 cm⁻¹, from the force constants of a perfect cell of 160 sites. Those lack the long-range field of the longest longitudinal optical waves, which may lie higher, or in a gap. Without that field a gap among the optical bands can also close, and a mode in it then isn't listed.", "local_modes": [{"r²SCAN_wavenumber_cm⁻¹": 831, "degeneracy": 1, "lies": "34% above the host's phonon bands", "motion": "It mainly stretches O#2–Si#1.", "shares_of_its_kinetic_energy": {"O#2": 0.61, "Si#1": 0.32, "O#5": 0.03}, "moves_for_a_longest_of_1": {"Si#1": "-0.45 0.20 -0.23", "O#2": "0.70 -0.51 0.51", "O#4": "0.05 0.01 0.04", "O#5": "0.13 0.13 -0.13", "O#6": "0.07 -0.04 0.06"}, "changes_of_bonds_with_those_moves": {"Si#1–O#2": 1.53, "Si#1–O#3": -0.21, "Si#1–O#4": -0.31, "Si#1–O#5": 0.23}, "direction_of_Si#1's_move": "21° from a ⟨111⟩ direction", "isotopes_in_r²SCAN": [{"change": "³⁰Si in place of ²⁸Si at Si#1", "wavenumber_cm⁻¹": 823, "shift_cm⁻¹": -8.5}, {"change": "¹⁸O in place of ¹⁶O at O#2", "wavenumber_cm⁻¹": 804, "shift_cm⁻¹": -27.1}], "by_method_cm⁻¹": {"r²SCAN": 831, "HSE06": 836, "PBEsol": 795, "RPBE": 807}, "methods'_range_as_%_of_their_mean": 5.0}, {"r²SCAN_wavenumber_cm⁻¹": 775, "degeneracy": 1, "lies": "25% above the host's phonon bands", "shares_of_its_kinetic_energy": {"Si#1": 0.43, "O#5": 0.25, "O#3": 0.15, "O#4": 0.1}, "moves_for_a_longest_of_1": {"Si#1": "-0.31 0.17 0.94", "O#2": "-0.07 0.01 -0.11", "O#3": "0.41 -0.41 -0.51", "O#4": "-0.29 -0.37 -0.41", "O#5": "0.50 0.56 -0.66", "O#6": "-0.01 -0.06 -0.02"}, "changes_of_bonds_with_those_moves": {"Si#1–O#2": -0.29, "Si#1–O#3": -1.62, "Si#1–O#4": 1.13, "Si#1–O#5": 1.63}, "direction_of_Si#1's_move": "20° from a ⟨100⟩ direction", "isotopes_in_r²SCAN": [{"change": "³⁰Si in place of ²⁸Si at Si#1", "wavenumber_cm⁻¹": 764, "shift_cm⁻¹": -10.7}], "by_method_cm⁻¹": {"r²SCAN": 775, "HSE06": 783, "PBEsol": 748, "RPBE": 752}, "methods'_range_as_%_of_their_mean": 4.6}, {"r²SCAN_wavenumber_cm⁻¹": 763, "degeneracy": 1, "lies": "23% above the host's phonon bands", "shares_of_its_kinetic_energy": {"Si#1": 0.41, "O#5": 0.29, "O#4": 0.12, "O#3": 0.08}, "moves_for_a_longest_of_1": {"Si#1": "-0.26 -0.86 -0.07", "O#2": "-0.12 0.16 -0.05", "O#3": "-0.23 0.36 0.30", "O#4": "0.33 0.44 0.33", "O#5": "0.50 0.66 -0.56", "O#6": "0.04 -0.02 0.11"}, "changes_of_bonds_with_those_moves": {"Si#1–O#2": -0.39, "Si#1–O#3": 0.91, "Si#1–O#4": -1.33, "Si#1–O#5": 1.58}, "direction_of_Si#1's_move": "17° from a ⟨100⟩ direction", "isotopes_in_r²SCAN": [{"change": "³⁰Si in place of ²⁸Si at Si#1", "wavenumber_cm⁻¹": 752, "shift_cm⁻¹": -10.6}, {"change": "¹⁸O in place of ¹⁶O at O#5", "wavenumber_cm⁻¹": 747, "shift_cm⁻¹": -15.9}], "by_method_cm⁻¹": {"r²SCAN": 763, "HSE06": 767, "PBEsol": 730, "RPBE": 738}, "methods'_range_as_%_of_their_mean": 4.8}, {"r²SCAN_wavenumber_cm⁻¹": 729, "degeneracy": 1, "lies": "18% above the host's phonon bands", "shares_of_its_kinetic_energy": {"O#4": 0.32, "O#3": 0.31, "Si#1": 0.13, "O#5": 0.08, "O#2": 0.07, "O#6": 0.03}, "moves_for_a_longest_of_1": {"Si#1": "0.49 0.00 0.00", "O#2": "0.29 -0.26 0.24", "O#3": "-0.62 0.51 0.56", "O#4": "-0.63 -0.59 -0.51", "O#5": "0.18 0.34 -0.32", "O#6": "-0.23 0.08 -0.14"}, "changes_of_bonds_with_those_moves": {"Si#1–O#2": 0.11, "Si#1–O#3": 1.23, "Si#1–O#4": 1.24, "Si#1–O#5": 0.21}, "isotopes_in_r²SCAN": [{"change": "³⁰Si in place of ²⁸Si at Si#1", "wavenumber_cm⁻¹": 725, "shift_cm⁻¹": -3.5}]}], "modes_above_the_bands_on_the_defect's_other_atoms": [{"r²SCAN_wavenumber_cm⁻¹": 702, "atom_with_the_largest_share": "O (40%), 3.0 Å from the nearest light atom, with Ge at 1.78 Å, Y at 2.36 Å, Y at 2.40 Å, O at 2.75 Å, O at 2.82 Å and O at 2.95 Å"}, {"r²SCAN_wavenumber_cm⁻¹": 662, "atom_with_the_largest_share": "O (32%), 3.0 Å from the nearest light atom, with Ge at 1.78 Å, Y at 2.36 Å, Y at 2.40 Å, O at 2.75 Å, O at 2.82 Å and O at 2.95 Å"}, {"r²SCAN_wavenumber_cm⁻¹": 646, "atom_with_the_largest_share": "O (45%), 4.3 Å from the nearest light atom, with Ge at 1.82 Å, Y at 2.41 Å, Y at 2.42 Å, Y at 2.48 Å, O at 2.81 Å, O at 2.84 Å, O at 2.95 Å and O at 3.01 Å"}], "light_atoms_in_r²SCAN": [{"atom": "Si#1", "neighbours_Å": {"O#2": 1.664, "O#3": 1.688, "O#4": 1.691, "O#5": 1.692}, "principal_axes": [{"axis": "0.75 0.10 0.65", "force_constant_eV/Å²": 36.7, "own_wavenumber_cm⁻¹": 597, "quartiles_cm⁻¹": [270, 520, 770]}, {"axis": "0.56 -0.61 -0.55", "force_constant_eV/Å²": 36.1, "own_wavenumber_cm⁻¹": 593, "quartiles_cm⁻¹": [280, 580, 770]}, {"axis": "-0.34 -0.78 0.52", "force_constant_eV/Å²": 31.7, "own_wavenumber_cm⁻¹": 555, "quartiles_cm⁻¹": [250, 480, 760]}]}], "bonds_by_method_Å": {"mean from Si#1 to O#2, O#3, O#4 and O#5": {"r²SCAN": 1.684, "HSE06": 1.682, "PBEsol": 1.697, "RPBE": 1.697}}, "host_crystal": {"primitive_cell_Å": ["5.3045 5.3045 5.3045", "5.3045 -5.3045 -5.3045", "-5.3045 5.3045 -5.3045"], "supercell_matrices": {"80 sites": [[1, 0, 1], [0, 1, 1], [-1, -1, 0]]}}, "run_times": ["r²SCAN relaxation, force constants and local modes, in VASP, in the small cell (80 atoms): 4,407 s on 16 vCPUs (Intel Xeon).", "HSE06 relaxation and displacements, in VASP, in the small cell (80 atoms): 4,159 s on 32 vCPUs (Intel Xeon).", "PBEsol relaxation and displacements, in VASP, in the small cell (80 atoms): 822 s on 16 vCPUs (AMD EPYC).", "RPBE relaxation and displacements, in VASP, in the small cell (80 atoms): 999 s on 16 vCPUs (Intel Xeon).", "r²SCAN single point at another spin, in VASP, in the small cell (80 atoms): 406 s on 16 vCPUs (Intel Xeon)."]}